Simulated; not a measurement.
{"material": "Pn-3m SiC₂N₄(100) on Pmn2₁ Ag₃PS₄(100)", "family": "junctions of semiconductors and insulators", "design": {"substrate": "Ag3PS4", "film": "SiC2N4", "fit": 1}, "method": "One abrupt interface between two stoichiometric slabs in vacuum, at 0 K, with the film strained to the substrate. Indices are on the axes of each space group's standard setting. Each crystal was relaxed beforehand in r²SCAN+rVV10 in VASP. The learned potential PET-MAD ranked its faces and endings, and with D3 chose the arrangement, and but for magnetic metals and some other magnets set the film's thinning and inner displacements and each slab's far face, which DFT holds as they are. r²SCAN+rVV10 in our DFT code (PAW, 480 eV, dipole correction) relaxed up to 6 Å on each side of the interface, and the same atoms of each slab alone, for up to three pairs of endings. The values are those of the pair with the highest work of separation less the cost of its two cuts, which is the potential's less what the bare slabs gain in DFT. Band edges are those of the unstrained bulk crystals in HSE06, plus any spin–orbit shift from r²SCAN in VASP, lined up by the atoms' potentials in each slab's middle, and followed to the interface along any field there.", "check_against_measurements": {"summary": "The valence offsets were compared with published measurements on 103 pairs, whatever face was measured, and the conduction offsets on 40, many of them derived from measured gaps. They were 0.91 and 0.93 eV off (root mean square). Half of the valence offsets were within 0.38 eV, but 19 missed by over 1 eV, and the worst by 3.9 eV. Sorted afterwards, those with a face that is said to be made neutral by a partly filled plane, or with a warning of a field, did no better than predicting no change, and those with a gap of over 6 eV were about 1.2 eV off. The work and the dipole are unchecked. About a fifth of the library was added after this comparison: most of its magnets, ordered alloys and semimetals, every crystal of over 24 atoms, and those with Pr, Nd or a noble gas.", "properties": {"valence offset": {"bar": "missed, with a mean error in a change of 0.92 eV, against a bar of 0.35 and 1.76 for predicting no change", "least_change_taken_as_resolved": "0.95 eV"}, "conduction offset": {"bar": "missed, with a mean error in a change of 0.70 eV, against a bar of 0.35 and 1.42 for predicting no change", "least_change_taken_as_resolved": "0.95 eV"}}}, "warnings": ["Nothing tests how far the two crystals would react in time, or whether this interface could be grown. Other faces, endings or oxygen contents can give very different values."], "caution": "Some of these results are doubtful; see the notes after them.", "substrate": {"formula": "Ag3PS4", "space_group": "Pmn2_1", "lattice_lengths_A": [7.557, 6.855, 6.489], "face": "(100)", "cells_in_the_ending": 1, "outer_planes_before_relaxing": "AgS, AgPS₂ at 1.7 Å", "on_the_relaxed_bare_face": "each element's outermost atom lies at a depth of 0.0 Å for S, 0.6 Å for Ag and 1.6 Å for P", "hse06_gap_eV": 2.3, "r2scan_rvv10_gap_without_spin_orbit_coupling_eV": 1.55, "spin_orbit_coupling_included": true, "bare_ionisation_energy_eV": 6.06, "bare_electron_affinity_eV": 3.76}, "film": {"formula": "SiC2N4", "space_group": "Pn-3m", "lattice_lengths_A": [6.639, 6.639, 6.639], "face": "(100)", "cells_in_the_ending": 1, "outer_planes_before_relaxing": "N, C at 0.7 Å, N at 1.4 Å, Si at 2.4 Å (the cut goes through a plane of N₂, and leaves it partly filled, with N)", "on_the_relaxed_bare_face": "each element's outermost atom lies at a depth of 0.0 Å for N, 0.3 Å for C and 1.2 Å for Si", "note": "The lattice lengths are the unstrained crystal's, and the bare levels the strained film's.", "hse06_gap_eV": 5.56, "r2scan_rvv10_gap_without_spin_orbit_coupling_eV": 4.79, "spin_orbit_coupling_included": false, "bare_ionisation_energy_eV": 8.88, "bare_electron_affinity_eV": 3.32}, "fit": "1 cell of SiC₂N₄(100) on 1 of Ag₃PS₄(100), with [001] along [001], in 44.5 Å² and 90 atoms; the film is strained by +3.2% and −2.3% in the plane and −1.5% along its normal", "values": {"valence_offset_eV": -1.45, "conduction_offset_eV": 1.81, "work_of_separation_J_per_m2": 1.19, "shortest_distance_across_A": 2.17, "interface_dipole_eV": 1.37, "alignment": "straddling (type I), with the lower conduction edge in Ag₃PS₄ and the higher valence edge in Ag₃PS₄"}, "standard_errors": {}, "definitions": {"valence_offset_eV": "The film's valence edge less the substrate's.", "conduction_offset_eV": "The film's conduction edge less the substrate's.", "work_of_separation_J_per_m2": "The energy to part the interface into two relaxed slabs, with the film still strained.", "shortest_distance_across_A": "The shortest distance between an atom of the substrate and one of the film.", "interface_dipole_eV": "How far joining raises the film's levels against the substrate's, from where a common vacuum level puts them."}, "search": ["the learned potential PET-MAD, with D3's dispersion, relaxed 32 placings, and has a work of separation of 1.22 J/m² for this one", "Ag₃PS₄ ends, before relaxing and in one cell of its face, in AgS, AgPS₂ at 1.7 Å", "SiC₂N₄ ends, before relaxing and in one cell of its face, in N, C at 0.7 Å, N at 1.4 Å, Si at 2.4 Å (the cut goes through a plane of N₂, and leaves it partly filled, with N)"], "other_endings": [], "bonding": "shortest distance across 2.17 Å (N–Ag, the film's atom first); contacts within 1.17 times their covalent radii and 0.7 Å of both atoms' shortest: N–Ag 4.5 per nm² at 2.17–2.44 Å, Si–S 2.2 per nm² at 2.21 Å", "structure": {"cell_A": [[6.489, 0.0, 0.0], [0.0, 6.855, 0.0], [0.0, 0.0, 53.76]], "symbols": "Ag S Ag P S S S Ag Ag S Ag P S S S Ag Ag S Ag P S S S Ag Ag S Ag P S S S Ag Ag S Ag P S S S Ag Ag S Ag P S S S Ag N C N Si N N C C N N Si N N C C N N Si N N C C N N Si N N C C N N Si N N C C N N Si N C N", "substrate_atoms": 48, "positions_from_the_learned_potential_A": [[2.64, 2.48, 7.44], [2.31, 4.72, 6.82], [6.29, 0.55, 9.12], [3.24, 5.5, 8.44], [2.39, 0.54, 8.7], [5.26, 5.43, 8.15], [2.69, 4.56, 10.23], [3.55, 2.12, 10.28], [0.14, 4.88, 10.39], [5.99, 2.41, 10.71], [3.22, 5.85, 12.36], [0.17, 1.34, 12.36], [5.79, 6.33, 12.36], [2.21, 1.32, 12.36], [6.02, 2.36, 14.04], [0.34, 4.81, 14.05], [3.58, 2.04, 14.45], [2.78, 4.49, 14.47], [6.47, 1.0, 16.14], [3.41, 5.52, 16.14], [2.55, 0.52, 16.14], [5.45, 5.53, 16.14], [2.78, 4.49, 17.82], [3.58, 2.04, 17.83], [0.34, 4.81, 18.23], [6.02, 2.36, 18.24], [3.22, 5.85, 19.92], [0.17, 1.34, 19.92], [5.79, 6.33, 19.92], [2.21, 1.32, 19.92], [6.02, 2.36, 21.6], [0.34, 4.81, 21.61], [3.58, 2.04, 22.01], [2.78, 4.49, 22.02], [0.08, 0.82, 23.55], [3.41, 5.48, 23.72], [2.63, 0.54, 23.75], [5.46, 5.43, 23.77], [2.72, 4.46, 25.37], [3.46, 1.93, 25.72], [0.25, 4.75, 25.96], [5.99, 2.23, 25.68], [3.23, 6.19, 27.1], [0.09, 1.34, 27.44], [5.86, 6.31, 27.72], [2.05, 1.6, 27.84], [5.53, 2.6, 28.84], [1.01, 4.19, 29.13], [6.02, 0.74, 46.94], [5.91, 1.86, 46.61], [5.73, 3.11, 46.23], [0.29, 3.86, 45.27], [0.06, 5.32, 44.58], [1.77, 3.23, 44.87], [5.91, 6.28, 44.19], [2.75, 2.92, 44.24], [5.37, 0.38, 43.74], [3.75, 2.64, 43.64], [4.57, 1.47, 42.72], [5.75, 2.26, 41.83], [3.43, 0.62, 41.83], [6.22, 3.14, 41.13], [2.95, 6.63, 41.13], [0.19, 4.05, 40.47], [2.51, 5.73, 40.44], [1.35, 4.88, 39.53], [0.54, 6.07, 38.6], [2.18, 3.69, 38.64], [6.21, 6.6, 37.9], [2.99, 3.17, 37.89], [5.41, 0.28, 37.15], [3.79, 2.66, 37.16], [4.59, 1.45, 36.24], [5.75, 2.26, 35.29], [3.43, 0.62, 35.29], [6.22, 3.14, 34.59], [2.95, 6.63, 34.59], [0.19, 4.05, 33.92], [2.51, 5.73, 33.9], [1.52, 4.65, 33.08], [0.89, 5.41, 31.68], [2.49, 3.36, 32.56], [0.49, 6.53, 31.44], [3.54, 3.0, 32.1], [0.12, 0.79, 31.15], [4.61, 2.61, 31.69], [5.1, 1.38, 30.64], [3.94, 0.22, 30.49], [3.41, 6.14, 29.87], [2.91, 5.23, 29.28]], "relaxed_positions_A": [[2.64, 2.48, 7.44], [2.31, 4.72, 6.82], [6.29, 0.55, 9.12], [3.24, 5.5, 8.44], [2.39, 0.54, 8.7], [5.26, 5.43, 8.15], [2.69, 4.56, 10.23], [3.55, 2.12, 10.28], [0.14, 4.88, 10.39], [5.99, 2.41, 10.71], [3.22, 5.85, 12.36], [0.17, 1.34, 12.36], [5.79, 6.33, 12.36], [2.21, 1.32, 12.36], [6.02, 2.36, 14.04], [0.34, 4.81, 14.05], [3.58, 2.04, 14.45], [2.78, 4.49, 14.47], [6.47, 1.0, 16.14], [3.41, 5.52, 16.14], [2.55, 0.52, 16.14], [5.45, 5.53, 16.14], [2.78, 4.49, 17.82], [3.58, 2.04, 17.83], [0.34, 4.81, 18.23], [6.02, 2.36, 18.24], [3.22, 5.85, 19.92], [0.17, 1.34, 19.92], [5.79, 6.33, 19.92], [2.21, 1.32, 19.92], [6.02, 2.36, 21.6], [0.34, 4.81, 21.61], [3.58, 2.04, 22.01], [2.78, 4.49, 22.02], [0.08, 0.84, 23.57], [3.41, 5.49, 23.72], [2.62, 0.54, 23.75], [5.45, 5.43, 23.76], [2.71, 4.46, 25.37], [3.47, 1.96, 25.71], [0.24, 4.76, 25.95], [6.0, 2.24, 25.67], [3.22, 6.19, 27.12], [0.09, 1.33, 27.43], [5.84, 6.31, 27.71], [2.06, 1.56, 27.83], [5.53, 2.62, 28.81], [0.99, 4.22, 29.08], [6.03, 0.72, 46.96], [5.93, 1.84, 46.62], [5.75, 3.08, 46.25], [0.31, 3.83, 45.29], [0.08, 5.3, 44.6], [1.79, 3.21, 44.89], [5.93, 6.25, 44.21], [2.77, 2.9, 44.26], [5.39, 0.35, 43.75], [3.76, 2.61, 43.65], [4.58, 1.44, 42.74], [5.77, 2.24, 41.85], [3.45, 0.6, 41.85], [6.24, 3.12, 41.15], [2.96, 6.6, 41.15], [0.21, 4.03, 40.48], [2.52, 5.71, 40.46], [1.37, 4.86, 39.54], [0.56, 6.04, 38.61], [2.19, 3.66, 38.66], [6.23, 6.58, 37.92], [3.0, 3.15, 37.91], [5.42, 0.25, 37.17], [3.81, 2.63, 37.17], [4.6, 1.43, 36.26], [5.77, 2.24, 35.31], [3.45, 0.6, 35.3], [6.24, 3.12, 34.61], [2.96, 6.6, 34.61], [0.21, 4.03, 33.94], [2.52, 5.71, 33.92], [1.52, 4.64, 33.07], [0.88, 5.44, 31.71], [2.49, 3.36, 32.56], [0.49, 6.55, 31.44], [3.54, 3.0, 32.09], [0.14, 0.81, 31.1], [4.61, 2.61, 31.67], [5.11, 1.4, 30.6], [3.95, 0.23, 30.48], [3.43, 6.13, 29.89], [2.9, 5.21, 29.33]], "largest_force_eV_per_A": 0.067}, "notes_on_the_results": {"warnings": ["In the slab of SiC₂N₄, the elements' potentials have shifted from the bulk's by amounts that differ by 0.26 eV, and their mean places its edges.", "SiC₂N₄'s bare levels, and so the dipole, are those of its partly filled plane, and may be far from a real surface's. So may the line-up, where the crystals hardly bond.", "The joined cell has rearranged, moving an atom of N in SiC₂N₄ by 2.0 Å, and another search could end elsewhere.", "Alone, the slab of SiC₂N₄ has rearranged, moving an atom of N by 3.1 Å. Its bare levels are that slab's, and the work is measured against it."]}, "run_times": ["structure search with the learned potential PET-MAD and D3 (90 atoms): 455 s on 16 vCPUs (AMD EPYC).", "r²SCAN+rVV10 potentials and edges of a bulk crystal in our DFT code, 2 runs (14 to 16 atoms): 5 to 18 s each on 16 vCPUs (AMD EPYC, Intel Xeon).", "HSE06 band edges of a bulk crystal in our DFT code, 2 runs (14 to 16 atoms): 7 to 8 s each on 16 vCPUs (AMD EPYC).", "r²SCAN+rVV10 relaxation of a slab in our DFT code, 3 runs (42 to 90 atoms): 55 to 173 s each on 16 vCPUs (AMD EPYC).", "r²SCAN+rVV10 single point of a slab in our DFT code, 3 runs (42 to 90 atoms): 25 to 130 s each on 16 vCPUs (AMD EPYC)."]}